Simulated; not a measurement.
{"material": "I-42m Cu₂HgSiTe₄(110) on Pmc2₁ ScAlN₂(110) [wurtzite (10-10)]", "family": "junctions of semiconductors and insulators", "design": {"substrate": "ScAlN2", "film": "Cu2HgSiTe4", "fit": 1}, "method": "One abrupt interface between two stoichiometric slabs in vacuum, at 0 K, with the film strained to the substrate. Indices are on the axes of each space group's standard setting. Each crystal was relaxed beforehand in r²SCAN+rVV10 in VASP. The learned potential PET-MAD ranked its faces and endings, and with D3 chose the arrangement, and but for magnetic metals and some other magnets set the film's thinning and inner displacements and each slab's far face, which DFT holds as they are. r²SCAN+rVV10 in our DFT code (PAW, 480 eV, dipole correction) relaxed up to 6 Å on each side of the interface, and the same atoms of each slab alone, for up to three pairs of endings. The values are those of the pair with the highest work of separation less the cost of its two cuts, which is the potential's less what the bare slabs gain in DFT. Band edges are those of the unstrained bulk crystals in HSE06, plus any spin–orbit shift from r²SCAN in VASP, lined up by the atoms' potentials in each slab's middle, and followed to the interface along any field there.", "check_against_measurements": {"summary": "The valence offsets were compared with published measurements on 103 pairs, whatever face was measured, and the conduction offsets on 40, many of them derived from measured gaps. They were 0.91 and 0.93 eV off (root mean square). Half of the valence offsets were within 0.38 eV, but 19 missed by over 1 eV, and the worst by 3.9 eV. Sorted afterwards, those with a face that is said to be made neutral by a partly filled plane, or with a warning of a field, did no better than predicting no change, and those with a gap of over 6 eV were about 1.2 eV off. The work and the dipole are unchecked. About a fifth of the library was added after this comparison: most of its magnets, ordered alloys and semimetals, every crystal of over 24 atoms, and those with Pr, Nd or a noble gas.", "properties": {"valence offset": {"bar": "missed, with a mean error in a change of 0.92 eV, against a bar of 0.35 and 1.76 for predicting no change", "least_change_taken_as_resolved": "0.95 eV"}, "conduction offset": {"bar": "missed, with a mean error in a change of 0.70 eV, against a bar of 0.35 and 1.42 for predicting no change", "least_change_taken_as_resolved": "0.95 eV"}}}, "known_limit": "Our DFT code often warns that a k-mesh, which is shifted off Γ, lacks the crystal's symmetry. For 107 bulk crystals with that warning, the HSE06 gaps were within 0.1 eV of VASP's. Its effect on the slabs is untested.", "warnings": ["Spin–orbit coupling may close or invert Cu₂HgSiTe₄'s gap, which these edges don't allow for, so they may be out by a few tenths of an eV.", "ScAlN₂ is a small ordered cell, which stands for a crystal whose mixed atoms are usually disordered. Its gap and band edges may differ from a random one's by a few tenths of an eV.", "Nothing tests how far the two crystals would react in time, or whether this interface could be grown. Other faces, endings or oxygen contents can give very different values."], "caution": "Some of these results are doubtful; see the notes after them.", "substrate": {"formula": "ScAlN2", "space_group": "Pmc2_1", "lattice_lengths_A": [3.322, 5.916, 4.934], "face": "(110)", "cells_in_the_ending": 1, "outer_planes_before_relaxing": "ScAlN₂, ScAlN₂ at 1.0 Å, ScAlN₂ at 3.0 Å", "on_the_relaxed_bare_face": "each element's outermost atom lies at a depth of 0.0 Å for Sc, 0.1 Å for N and 0.5 Å for Al", "hse06_gap_eV": 4.21, "r2scan_rvv10_gap_without_spin_orbit_coupling_eV": 3.37, "spin_orbit_coupling_included": false, "bare_ionisation_energy_eV": 5.17, "bare_electron_affinity_eV": 0.96}, "film": {"formula": "Cu2HgSiTe4", "space_group": "I-42m", "lattice_lengths_A": [6.121, 6.121, 11.793], "face": "(110)", "cells_in_the_ending": 1, "outer_planes_before_relaxing": "CuTe, HgSiTe₂ at 2.2 Å (the cut goes through a plane of Cu₂Te₂, and leaves it partly filled, with CuTe)", "on_the_relaxed_bare_face": "each element's outermost atom lies at a depth of 0.0 Å for Te, 0.8 Å for Cu, 2.1 Å for Si and 2.8 Å for Hg", "note": "The lattice lengths are the unstrained crystal's, and the bare levels the strained film's.", "hse06_gap_eV": 0.69, "r2scan_rvv10_gap_without_spin_orbit_coupling_eV": 0.3, "spin_orbit_coupling_included": true, "bare_ionisation_energy_eV": 5.21, "bare_electron_affinity_eV": 4.51}, "fit": "2 cells of Cu₂HgSiTe₄(110) on 3 of ScAlN₂(110), with [1-10] along [1-11], in 100.4 Å² and 264 atoms; the film is strained by +1.9% and −3.5% in the plane and +0.2% along its normal", "values": {"valence_offset_eV": 1.05, "conduction_offset_eV": -2.46, "work_of_separation_J_per_m2": 0.91, "shortest_distance_across_A": 1.89, "interface_dipole_eV": 1.09, "alignment": "straddling (type I), with the lower conduction edge in Cu₂HgSiTe₄ and the higher valence edge in Cu₂HgSiTe₄"}, "standard_errors": {}, "definitions": {"valence_offset_eV": "The film's valence edge less the substrate's.", "conduction_offset_eV": "The film's conduction edge less the substrate's.", "work_of_separation_J_per_m2": "The energy to part the interface into two relaxed slabs, with the film still strained.", "shortest_distance_across_A": "The shortest distance between an atom of the substrate and one of the film.", "interface_dipole_eV": "How far joining raises the film's levels against the substrate's, from where a common vacuum level puts them."}, "search": ["the learned potential PET-MAD, with D3's dispersion, relaxed 32 placings, and has a work of separation of 0.95 J/m² for this one", "ScAlN₂ ends, before relaxing and in one cell of its face, in ScAlN₂, ScAlN₂ at 1.0 Å, ScAlN₂ at 3.0 Å", "Cu₂HgSiTe₄ ends, before relaxing and in one cell of its face, in CuTe, HgSiTe₂ at 2.2 Å (the cut goes through a plane of Cu₂Te₂, and leaves it partly filled, with CuTe)", "ScAlN₂'s indices are on its ordered cell's axes, and its (110) is the (10-10) face of its parent wurtzite"], "other_endings": [], "bonding": "shortest distance across 1.89 Å (Cu–N, the film's atom first); contacts within 1.17 times their covalent radii and 0.7 Å of both atoms' shortest: Cu–N 2.0 per nm² at 1.89 Å, Cu–Al 1.0 per nm² at 2.56 Å, Te–Sc 3.0 per nm² at 2.90–3.48 Å", "structure": {"cell_A": [[4.934, 6.784, 0.0], [-9.868, 6.784, 0.0], [0.0, 0.0, 60.48]], "symbols": "N Sc Al N N Al Sc N N Sc Al N N Al Sc N N Sc Al N N Al Sc N N Sc Al N N Al Sc N N Sc Al N N Al Sc N N Sc Al N N Al Sc N N Sc Al N N Al Sc N N Sc Al N N Al Sc N N Sc Al N N Al Sc N N Sc Al N N Al Sc N N Sc Al N N Al Sc N N Sc Al N N Al Sc N N Sc Al N N Al Sc N N Sc Al N N Al Sc N N Sc Al N N Al Sc N N Sc Al N N Al Sc N N Sc Al N N Al Sc N N Sc Al N N Al Sc N N Sc Al N N Al Sc N N Sc Al N N Al Sc N N Sc Al N N Al Sc N Cu Te Hg Si Te Te Te Cu Cu Te Hg Si Te Te Te Cu Cu Te Hg Si Te Te Te Cu Cu Te Hg Si Te Te Te Cu Cu Te Hg Si Te Te Te Cu Cu Te Hg Si Te Te Te Cu Cu Te Hg Si Te Te Te Cu Cu Te Hg Si Te Te Te Cu Cu Te Hg Si Te Te Te Cu Cu Te Hg Si Te Te Te Cu Cu Te Hg Si Te Te Te Cu Cu Te Hg Si Te Te Te Cu", "substrate_atoms": 168, "positions_from_the_learned_potential_A": [[-5.37, 4.73, 7.21], [-2.42, 11.46, 7.05], [-2.27, 8.01, 7.53], [-0.53, 7.91, 7.17], [-7.93, 6.41, 7.98], [-4.9, 13.14, 8.02], [-0.01, 9.66, 8.04], [-2.77, 9.68, 8.15], [-5.26, 6.38, 9.98], [-7.41, 6.29, 10.01], [-2.37, 9.66, 10.06], [-0.5, 9.54, 10.07], [-2.96, 8.08, 10.87], [-4.86, 7.99, 10.94], [-4.94, 4.52, 10.99], [-2.78, 11.26, 11.03], [-0.31, 8.01, 12.85], [-2.47, 7.97, 12.87], [-2.38, 11.28, 12.92], [-5.43, 4.39, 12.97], [-2.96, 9.74, 13.78], [-4.84, 9.63, 13.84], [-4.94, 6.16, 13.89], [-7.71, 6.12, 13.91], [-0.31, 9.64, 15.74], [-2.47, 9.59, 15.77], [-7.31, 6.12, 15.81], [-5.43, 6.02, 15.87], [-2.96, 11.36, 16.68], [-4.84, 11.26, 16.74], [-0.0, 7.78, 16.78], [-2.77, 7.74, 16.81], [-5.24, 4.48, 18.64], [-2.47, 11.22, 18.66], [-2.38, 7.75, 18.71], [-0.5, 7.64, 18.77], [-7.9, 6.2, 19.58], [-4.84, 12.88, 19.63], [-0.0, 9.41, 19.68], [-2.77, 9.37, 19.7], [-5.25, 6.11, 21.53], [-7.41, 6.07, 21.57], [-2.39, 9.37, 21.6], [-0.5, 9.3, 21.68], [-2.99, 7.85, 22.5], [-4.86, 7.72, 22.5], [-4.92, 4.29, 22.56], [-2.81, 10.97, 22.56], [-0.28, 7.69, 24.38], [-2.44, 7.67, 24.49], [-2.43, 11.01, 24.46], [-5.49, 4.12, 24.58], [-3.03, 9.48, 25.39], [-4.78, 9.35, 25.01], [-5.05, 5.93, 25.52], [-7.78, 5.87, 25.2], [-5.37, 11.51, 7.21], [2.52, 4.68, 7.05], [-7.2, 8.01, 7.53], [-5.46, 7.91, 7.17], [1.93, 6.41, 7.98], [0.04, 6.36, 8.02], [-4.94, 9.66, 8.04], [-7.7, 9.68, 8.15], [4.61, 6.38, 9.98], [2.46, 6.29, 10.01], [-7.3, 9.66, 10.06], [-5.43, 9.54, 10.07], [-7.9, 8.08, 10.87], [0.08, 1.21, 10.94], [-4.94, 11.3, 10.99], [2.16, 4.48, 11.03], [-5.24, 8.01, 12.85], [-7.4, 7.97, 12.87], [2.56, 4.5, 12.92], [-5.43, 11.18, 12.97], [1.97, 2.95, 13.78], [0.09, 2.85, 13.84], [-4.94, 12.94, 13.89], [2.16, 6.12, 13.91], [-5.24, 9.64, 15.74], [-7.4, 9.59, 15.77], [2.56, 6.12, 15.81], [-5.43, 12.8, 15.87], [1.97, 4.58, 16.68], [0.09, 4.47, 16.74], [-4.94, 7.78, 16.78], [-7.71, 7.74, 16.81], [-5.24, 11.26, 18.64], [2.46, 4.44, 18.66], [-7.31, 7.75, 18.71], [-5.43, 7.64, 18.77], [1.97, 6.2, 19.58], [0.09, 6.1, 19.63], [-4.94, 9.41, 19.68], [-7.71, 9.37, 19.7], [-5.24, 12.9, 21.52], [2.46, 6.07, 21.57], [-7.33, 9.39, 21.6], [-5.44, 9.3, 21.67], [-7.9, 7.85, 22.47], [0.1, 0.95, 22.47], [-4.96, 11.08, 22.54], [2.14, 4.21, 22.59], [-5.34, 7.73, 24.4], [-7.49, 7.75, 24.5], [2.53, 4.28, 24.52], [-5.46, 10.94, 24.56], [1.87, 2.79, 25.49], [0.08, 2.65, 25.05], [-4.85, 12.72, 25.49], [2.15, 5.9, 25.33], [-0.44, 4.73, 7.21], [-2.42, 4.68, 7.05], [2.67, 8.01, 7.53], [-0.53, 1.12, 7.17], [-3.0, 6.41, 7.98], [-4.9, 6.36, 8.02], [-0.01, 2.88, 8.04], [-2.77, 2.9, 8.15], [-0.33, 6.38, 9.98], [-2.48, 6.29, 10.01], [-2.37, 2.87, 10.06], [-0.5, 2.75, 10.07], [1.97, 8.08, 10.87], [0.08, 7.99, 10.94], [-0.01, 4.52, 10.99], [-2.78, 4.48, 11.03], [-0.31, 1.23, 12.85], [2.46, 7.97, 12.87], [-2.38, 4.5, 12.92], [-0.5, 4.39, 12.97], [-2.96, 2.95, 13.78], [0.09, 9.63, 13.84], [-0.0, 6.16, 13.89], [-2.77, 6.12, 13.91], [-0.31, 2.85, 15.74], [-2.47, 2.81, 15.77], [-2.38, 6.12, 15.81], [-0.5, 6.02, 15.87], [-2.96, 4.58, 16.68], [-4.84, 4.47, 16.74], [-0.0, 1.0, 16.78], [2.16, 7.74, 16.81], [-0.31, 4.48, 18.64], [-2.47, 4.44, 18.66], [2.56, 7.75, 18.71], [-0.5, 0.86, 18.77], [-2.96, 6.2, 19.58], [-4.84, 6.1, 19.63], [-0.0, 2.63, 19.68], [-2.77, 2.59, 19.7], [-0.31, 6.13, 21.51], [-2.49, 6.09, 21.57], [-2.38, 2.6, 21.59], [-0.49, 2.53, 21.67], [1.99, 7.84, 22.47], [0.12, 7.73, 22.49], [-0.03, 4.33, 22.55], [-2.78, 4.22, 22.54], [-0.26, 0.96, 24.38], [2.51, 7.73, 24.49], [-2.45, 4.27, 24.51], [-0.56, 4.27, 24.57], [-2.95, 2.71, 25.37], [0.23, 9.35, 25.06], [0.17, 5.96, 25.55], [-3.1, 5.88, 25.18], [-4.09, 5.38, 52.58], [-3.76, 3.16, 53.43], [-7.33, 5.72, 50.57], [-5.06, 9.56, 51.3], [-4.88, 7.03, 50.98], [-2.54, 9.95, 51.46], [-3.88, 3.58, 49.22], [1.01, 2.93, 49.13], [-3.77, 6.09, 48.89], [-8.86, 7.12, 48.74], [-5.04, 9.61, 46.81], [-7.51, 6.19, 46.81], [-2.37, 10.46, 46.81], [-5.05, 6.81, 46.81], [-8.83, 7.06, 44.82], [-3.82, 6.2, 44.65], [1.1, 2.81, 44.64], [-3.9, 3.67, 44.46], [-7.51, 6.21, 42.47], [-5.04, 9.58, 42.48], [-4.84, 7.07, 42.47], [-2.58, 10.2, 42.47], [-3.89, 3.67, 40.49], [1.11, 2.81, 40.31], [3.57, 6.2, 40.3], [-8.83, 7.06, 40.12], [-5.04, 9.61, 38.13], [-7.51, 6.19, 38.14], [-2.37, 10.46, 38.14], [-5.05, 6.81, 38.14], [-8.83, 7.06, 36.15], [-3.82, 6.2, 35.97], [1.1, 2.81, 35.96], [-3.9, 3.67, 35.79], [-7.51, 6.21, 33.8], [-5.04, 9.58, 33.8], [-4.84, 7.07, 33.8], [-2.58, 10.2, 33.8], [-3.92, 3.69, 31.81], [1.12, 2.78, 31.63], [-4.01, 6.27, 31.44], [-8.84, 7.02, 31.55], [-4.83, 9.1, 29.98], [-7.69, 6.1, 29.48], [-2.39, 10.35, 29.38], [-5.2, 6.53, 29.06], [-9.35, 7.19, 28.02], [-2.39, 9.19, 27.13], [3.31, 5.38, 52.58], [-6.23, 9.94, 53.43], [0.07, 5.72, 50.57], [-2.59, 2.78, 51.3], [2.52, 7.03, 50.98], [-0.08, 3.16, 51.46], [-6.34, 10.36, 49.22], [-1.45, 9.71, 49.13], [3.63, 6.09, 48.89], [-1.46, 7.12, 48.74], [-2.57, 2.82, 46.81], [-0.11, 6.19, 46.81], [0.09, 3.68, 46.81], [2.35, 6.81, 46.81], [-1.43, 7.06, 44.82], [3.58, 6.2, 44.65], [-1.36, 9.59, 44.64], [-6.37, 10.45, 44.46], [-0.11, 6.21, 42.47], [-2.58, 2.8, 42.48], [2.56, 7.07, 42.47], [-0.11, 3.41, 42.47], [-6.36, 10.45, 40.49], [-1.36, 9.59, 40.31], [-3.83, 6.2, 40.3], [-1.43, 7.06, 40.12], [-2.57, 2.82, 38.13], [-0.11, 6.19, 38.14], [0.09, 3.68, 38.14], [2.35, 6.81, 38.14], [-1.43, 7.06, 36.15], [3.58, 6.2, 35.97], [-1.36, 9.59, 35.96], [-6.37, 10.45, 35.79], [-0.11, 6.21, 33.8], [-2.58, 2.8, 33.8], [2.56, 7.07, 33.8], [-0.11, 3.41, 33.8], [-6.37, 10.49, 31.83], [-1.38, 9.56, 31.62], [3.48, 6.3, 31.52], [-1.53, 7.02, 31.55], [-2.18, 2.56, 29.93], [-0.09, 6.35, 29.6], [0.27, 3.79, 29.42], [2.39, 6.72, 29.22], [-1.66, 6.76, 27.71], [1.3, 2.93, 27.28]], "relaxed_positions_A": [[-5.37, 4.73, 7.21], [-2.42, 11.46, 7.05], [-2.27, 8.01, 7.53], [-0.53, 7.91, 7.17], [-7.93, 6.41, 7.98], [-4.9, 13.14, 8.02], [-0.01, 9.66, 8.04], [-2.77, 9.68, 8.15], [-5.26, 6.38, 9.98], [-7.41, 6.29, 10.01], [-2.37, 9.66, 10.06], [-0.5, 9.54, 10.07], [-2.96, 8.08, 10.87], [-4.86, 7.99, 10.94], [-4.94, 4.52, 10.99], [-2.78, 11.26, 11.03], [-0.31, 8.01, 12.85], [-2.47, 7.97, 12.87], [-2.38, 11.28, 12.92], [-5.43, 4.39, 12.97], [-2.96, 9.74, 13.78], [-4.84, 9.63, 13.84], [-4.94, 6.16, 13.89], [-7.71, 6.12, 13.91], [-0.31, 9.64, 15.74], [-2.47, 9.59, 15.77], [-7.31, 6.12, 15.81], [-5.43, 6.02, 15.87], [-2.96, 11.36, 16.68], [-4.84, 11.26, 16.74], [-0.0, 7.78, 16.78], [-2.77, 7.74, 16.81], [-5.24, 4.48, 18.64], [-2.47, 11.22, 18.66], [-2.38, 7.75, 18.71], [-0.5, 7.64, 18.77], [-7.9, 6.2, 19.58], [-4.84, 12.88, 19.63], [-0.0, 9.41, 19.68], [-2.77, 9.37, 19.7], [-5.26, 6.1, 21.53], [-7.42, 6.06, 21.58], [-2.38, 9.37, 21.6], [-0.49, 9.3, 21.67], [-2.98, 7.85, 22.49], [-4.86, 7.72, 22.5], [-4.93, 4.29, 22.58], [-2.82, 10.96, 22.56], [-0.29, 7.68, 24.38], [-2.45, 7.67, 24.49], [-2.43, 11.0, 24.47], [-5.49, 4.12, 24.6], [-3.04, 9.47, 25.42], [-4.79, 9.34, 25.04], [-5.02, 5.92, 25.51], [-7.8, 5.86, 25.17], [-5.37, 11.51, 7.21], [2.52, 4.68, 7.05], [-7.2, 8.01, 7.53], [-5.46, 7.91, 7.17], [1.93, 6.41, 7.98], [0.04, 6.36, 8.02], [-4.94, 9.66, 8.04], [-7.7, 9.68, 8.15], [4.61, 6.38, 9.98], [2.46, 6.29, 10.01], [-7.3, 9.66, 10.06], [-5.43, 9.54, 10.07], [-7.9, 8.08, 10.87], [0.08, 1.21, 10.94], [-4.94, 11.3, 10.99], [2.16, 4.48, 11.03], [-5.24, 8.01, 12.85], [-7.4, 7.97, 12.87], [2.56, 4.5, 12.92], [-5.43, 11.18, 12.97], [1.97, 2.95, 13.78], [0.09, 2.85, 13.84], [-4.94, 12.94, 13.89], [2.16, 6.12, 13.91], [-5.24, 9.64, 15.74], [-7.4, 9.59, 15.77], [2.56, 6.12, 15.81], [-5.43, 12.8, 15.87], [1.97, 4.58, 16.68], [0.09, 4.47, 16.74], [-4.94, 7.78, 16.78], [-7.71, 7.74, 16.81], [-5.24, 11.26, 18.64], [2.46, 4.44, 18.66], [-7.31, 7.75, 18.71], [-5.43, 7.64, 18.77], [1.97, 6.2, 19.58], [0.09, 6.1, 19.63], [-4.94, 9.41, 19.68], [-7.71, 9.37, 19.7], [-5.25, 12.9, 21.52], [2.45, 6.07, 21.57], [-7.32, 9.38, 21.6], [-5.43, 9.29, 21.67], [-7.89, 7.84, 22.47], [0.11, 0.95, 22.47], [-4.96, 11.07, 22.55], [2.14, 4.2, 22.59], [-5.34, 7.72, 24.41], [-7.49, 7.75, 24.5], [2.53, 4.27, 24.51], [-5.47, 10.94, 24.57], [1.87, 2.78, 25.48], [0.08, 2.64, 25.07], [-4.85, 12.72, 25.47], [2.14, 5.9, 25.29], [-0.44, 4.73, 7.21], [-2.42, 4.68, 7.05], [2.67, 8.01, 7.53], [-0.53, 1.12, 7.17], [-3.0, 6.41, 7.98], [-4.9, 6.36, 8.02], [-0.01, 2.88, 8.04], [-2.77, 2.9, 8.15], [-0.33, 6.38, 9.98], [-2.48, 6.29, 10.01], [-2.37, 2.87, 10.06], [-0.5, 2.75, 10.07], [1.97, 8.08, 10.87], [0.08, 7.99, 10.94], [-0.01, 4.52, 10.99], [-2.78, 4.48, 11.03], [-0.31, 1.23, 12.85], [2.46, 7.97, 12.87], [-2.38, 4.5, 12.92], [-0.5, 4.39, 12.97], [-2.96, 2.95, 13.78], [0.09, 9.63, 13.84], [-0.0, 6.16, 13.89], [-2.77, 6.12, 13.91], [-0.31, 2.85, 15.74], [-2.47, 2.81, 15.77], [-2.38, 6.12, 15.81], [-0.5, 6.02, 15.87], [-2.96, 4.58, 16.68], [-4.84, 4.47, 16.74], [-0.0, 1.0, 16.78], [2.16, 7.74, 16.81], [-0.31, 4.48, 18.64], [-2.47, 4.44, 18.66], [2.56, 7.75, 18.71], [-0.5, 0.86, 18.77], [-2.96, 6.2, 19.58], [-4.84, 6.1, 19.63], [-0.0, 2.63, 19.68], [-2.77, 2.59, 19.7], [-0.32, 6.12, 21.52], [-2.49, 6.08, 21.57], [-2.37, 2.6, 21.59], [-0.48, 2.52, 21.67], [1.99, 7.84, 22.45], [0.12, 7.72, 22.49], [-0.02, 4.32, 22.55], [-2.79, 4.21, 22.54], [-0.26, 0.96, 24.38], [2.51, 7.73, 24.47], [-2.44, 4.26, 24.49], [-0.54, 4.26, 24.56], [-2.95, 2.7, 25.36], [0.23, 9.33, 25.07], [0.17, 5.95, 25.54], [-3.09, 5.86, 25.14], [-4.1, 5.38, 52.61], [-3.77, 3.15, 53.46], [-7.34, 5.71, 50.6], [-5.06, 9.55, 51.33], [-4.89, 7.02, 51.01], [-2.55, 9.94, 51.49], [-3.88, 3.57, 49.25], [1.01, 2.92, 49.16], [-3.78, 6.08, 48.92], [-8.87, 7.12, 48.77], [-5.05, 9.6, 46.84], [-7.52, 6.18, 46.84], [-2.38, 10.45, 46.84], [-5.05, 6.8, 46.84], [-8.83, 7.05, 44.85], [-3.83, 6.2, 44.68], [1.1, 2.8, 44.67], [-3.91, 3.66, 44.49], [-7.51, 6.21, 42.5], [-5.05, 9.57, 42.51], [-4.85, 7.06, 42.5], [-2.59, 10.19, 42.5], [-3.9, 3.66, 40.52], [1.1, 2.8, 40.34], [3.57, 6.19, 40.33], [-8.84, 7.06, 40.15], [-5.05, 9.6, 38.16], [-7.52, 6.18, 38.17], [-2.38, 10.45, 38.17], [-5.05, 6.8, 38.16], [-8.83, 7.05, 36.18], [-3.83, 6.2, 36.0], [1.1, 2.8, 35.99], [-3.91, 3.66, 35.82], [-7.51, 6.21, 33.83], [-5.05, 9.57, 33.83], [-4.85, 7.06, 33.83], [-2.59, 10.19, 33.83], [-3.94, 3.68, 31.83], [1.09, 2.79, 31.64], [-4.01, 6.24, 31.5], [-8.87, 7.04, 31.61], [-4.77, 9.21, 29.95], [-7.69, 6.13, 29.54], [-2.32, 10.38, 29.35], [-5.19, 6.6, 29.15], [-9.35, 7.18, 28.05], [-2.38, 9.08, 27.14], [3.3, 5.38, 52.61], [-6.23, 9.94, 53.46], [0.06, 5.71, 50.6], [-2.59, 2.77, 51.33], [2.51, 7.02, 51.01], [-0.08, 3.16, 51.49], [-6.35, 10.36, 49.25], [-1.46, 9.71, 49.16], [3.63, 6.08, 48.92], [-1.47, 7.12, 48.77], [-2.58, 2.82, 46.84], [-0.12, 6.18, 46.84], [0.09, 3.67, 46.84], [2.35, 6.8, 46.84], [-1.43, 7.05, 44.85], [3.57, 6.2, 44.68], [-1.37, 9.58, 44.67], [-6.37, 10.45, 44.49], [-0.11, 6.21, 42.5], [-2.58, 2.79, 42.51], [2.56, 7.06, 42.5], [-0.12, 3.41, 42.5], [-6.37, 10.44, 40.52], [-1.36, 9.59, 40.34], [-3.84, 6.19, 40.33], [-1.44, 7.06, 40.15], [-2.58, 2.82, 38.16], [-0.12, 6.18, 38.17], [0.09, 3.67, 38.17], [2.35, 6.8, 38.16], [-1.43, 7.05, 36.18], [3.57, 6.2, 36.0], [-1.37, 9.58, 35.99], [-6.37, 10.45, 35.82], [-0.11, 6.21, 33.83], [-2.58, 2.79, 33.83], [2.56, 7.06, 33.83], [-0.12, 3.41, 33.83], [-6.38, 10.47, 31.84], [-1.41, 9.56, 31.62], [3.49, 6.25, 31.59], [-1.56, 7.04, 31.62], [-2.2, 2.63, 29.89], [-0.13, 6.34, 29.67], [0.27, 3.79, 29.43], [2.34, 6.76, 29.35], [-1.66, 6.72, 27.74], [1.33, 2.9, 27.29]], "largest_force_eV_per_A": 0.019}, "notes_on_the_results": {"warnings": ["Cu₂HgSiTe₄'s bare levels, and so the dipole, are those of its partly filled plane, and may be far from a real surface's. So may the line-up, where the crystals hardly bond."]}, "run_times": ["structure search with the learned potential PET-MAD and D3 (264 atoms): 556 s on 16 vCPUs (Intel Xeon).", "r²SCAN+rVV10 potentials and edges of a bulk crystal in our DFT code, 2 runs (8 atoms): 4 to 10 s each on 16 vCPUs (AMD EPYC).", "HSE06 band edges of a bulk crystal in our DFT code, 2 runs (8 atoms): 5 to 24 s each on 16 vCPUs (AMD EPYC).", "r²SCAN+rVV10 relaxation of a slab in our DFT code, 3 runs (96 to 264 atoms): 93 to 1,173 s each on 16 vCPUs (AMD EPYC, Intel Xeon).", "r²SCAN+rVV10 single point of a slab in our DFT code, 3 runs (96 to 264 atoms): 206 to 1,519 s each on 16 vCPUs (Intel Xeon)."]}